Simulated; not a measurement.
{"reaction": "YCp3 + SiH4 → Y(SiH3)Cp2 + CpH", "what": "Silylation in the gas: the SiH3 of SiH4 takes the place of Cp on Y, and that leaves with its H.", "abbreviations": {"CpH": "cyclopentadiene, C5H6", "Cp": "cyclopentadienyl, C5H5"}, "about": "One reaction of two uncharged molecules in the gas. The first is a precursor for atomic layer or chemical vapour deposition, a fragment of one or the product of its earlier exchanges, and the other a co-reactant, etchant, by-product or radical that it may meet. Such reactions run where doses overlap, and are only analogues of those on a surface. The reaction was listed by rule, so the same pair may react faster in another way, and its molecules may never have been made. Each is taken as a monomer, though some, such as BH3 and many of Al's, dimerise. Formulas show which atoms are joined, and no multiple bonds.", "method": {"program": "PySCF 2.15.1, in Gaussian basis sets with density fitting. Elements beyond Kr have scalar-relativistic core potentials, and lighter ones no relativity.", "search": "The learned potential OrbMol-v2 searched each molecule's shapes, conformers and spins. It sought the path from random guesses with the bonds half made, and by drawing the free molecules together, and followed each saddle down on both sides. Isomers of one complex are taken to interconvert freely.", "structures": "The lowest few forms of each molecule and the lowest path's saddles were relaxed in ωB97X-D3(BJ), in def2-TZVP with def2-SVP on C and H. So were that path's intermediates, and the reactants' complex and the deepest one where the potential binds them by over 34 kJ/mol, in one whole spin. That functional also gave the harmonic vibrations (by finite differences), the dipoles, the Mayer bond orders and the Hirshfeld charges, whose free atoms are spherical, spin-restricted Hartree–Fock ones.", "energies": "Single points on those structures in def2-TZVPD, with no counterpoise correction. ωB97M-V is the main method, and each molecule has the spin that is lowest in it. Open shells are unrestricted, and so is a singlet saddle, pair's complex or molecule with a partly filled d shell, where ωB97X-D3(BJ) finds that lower. Those states were tested for stability only in that functional, from which the others start. The d⁰ molecules of Cr, Ru and Os were tested too, unless a doubt says otherwise, but are taken as open shells only where all four functionals prefer that by 8 kJ/mol or more, since exact exchange favours it. Other singlet molecules are restricted and untested. r²SCAN has no exact exchange, and usually puts barriers too low. Spin–orbit coupling is left out, but for the levels of free O, OH and halogen atoms, which are from separate first-order PBE0 runs in our DFT code.", "thermal_terms": "Ideal gases at 1 bar, of rigid rotors with unscaled harmonic vibrations, each in one conformer. The entropy of modes under about 100 cm⁻¹ is damped by Grimme's formula. All the methods share these terms.", "rates": "Transition-state theory from the free reactants over each saddle, with Eckart's tunnelling. That is in series with their meeting, as hard spheres 5 Å across, and with the products' parting, by detailed balance with such a meeting (or for a single product, with its falling apart at kT/h). They're forward rates, in the limit of high pressure, with any complex in a steady state. An error of 10 kJ/mol changes one eightfold at 300 °C. The shared entropies' error can be tenfold too, and isn't in the spread."}, "known_errors": ["Against measurements on small molecules, ωB97M-V missed three of our five marks. Its reaction enthalpies are off by 7 kJ/mol on average (8%) in 27 cases with no transition metal, which passed, and by 20 (24%) in 14 with one, which missed. Its 16 rates of abstraction are off threefold on average, which passed. Its 12 other rates are off twentyfold, and their changes between like cases by 106%, which missed. The worst are its only two of transition metals: Ti(NMe2)4 with NH3 is ten million times too slow, for no known reason, and Fe(CO)4 with H2, which changes spin, 20,000 times too fast. Its 20 activation energies are off by 7 kJ/mol (42%), which missed. In that order CCSD(T), which lacks that Ti case, is off by 6%, 16%, elevenfold, eightfold and 21%. Four more cases have no calculated rate. Nearly all the rates are of silanes and germanes, and none is of Mo, W, Ru, Rh or Ir, nor of an exchange between centres, a silylation, an addition to an oxo or a transfer of O.", "In 47 random cases with a rate, most of them small, a separate search from other random starts gave one over ten times higher in 1 (2%), by 300,000 times, and over ten times lower in 2.", "DFT refines only the potential's lowest saddle for a stage, unless that fails. "], "molecules": {"YCp3": {"spin": "singlet", "reacting_bonds": ["Y–C 2.64 Å, order 0.29; summed over that group's 5 donor atoms, 1.49"], "charges_e": ["Y +0.56"], "dipole_D": 0.02, "symmetry_number": 3}, "SiH4": {"spin": "singlet", "reacting_bonds": ["H–Si 1.48 Å, order 0.96"], "dipole_D": 0.0, "symmetry_number": 12}, "Y(SiH3)Cp2": {"spin": "singlet", "reacting_bonds": ["Y–Si 2.86 Å, order 0.82"], "charges_e": ["Y +0.55"], "dipole_D": 4.66, "symmetry_number": 1}, "CpH": {"spin": "singlet", "reacting_bonds": ["H–C 1.11 Å, order 0.92"], "dipole_D": 0.49, "symmetry_number": 2}}, "reaction_enthalpy_at_298_K_kJ_mol": {"ωB97M-V": 171.2, "PW6B95-D3(BJ)": 175.7, "PBE0-D3(BJ)": 154.2, "r²SCAN-D4": 166.7, "range": "21.5 kJ/mol, 13% of their mean size", "signs": "agree"}, "of_which_zero_point_kJ_mol": -0.1, "reaction_entropy_at_298_K_J_mol_K": 89.2, "ωB97M-V_reaction_free_energy_at_1_bar_kJ_mol": {"100 °C": 138.6, "200 °C": 130.7, "300 °C": 123.0, "400 °C": 115.5}, "paths": [{"whole_spin": "singlet", "tries": 160, "path": "The lowest found. A lower one may exist.", "stages": [{"saddle_between": "the reactants' complex and the products' complex, by descents on the potential, whose saddle is like this one", "imaginary_mode_cm-1": "541i", "enthalpy_over_the_free_reactants_at_298_K_kJ_mol": {"ωB97M-V": 131.7, "PW6B95-D3(BJ)": 110.7, "PBE0-D3(BJ)": 98.0, "r²SCAN-D4": 97.5, "range": "34.2 kJ/mol, 31% of their mean size", "signs": "agree"}, "of_which_zero_point_kJ_mol": 2.0, "entropy_at_298_K_J_mol_K": -139.7, "parting": ["Y–C 2.74 Å, order 0.22; summed over that group's 5 donor atoms, 0.94", "H–Si 2.00 Å, order 0.29"], "forming": ["Y–Si 2.91 Å, order 0.57", "H–C 1.28 Å, order 0.53"], "other_bonds_between_the_two": ["Y–H 2.18 Å, order 0.14"], "charge_on_the_first_reactants_atoms_e": 0.18, "structure_Å": "Y 0.00 0.00 0.00; C 2.45 -0.47 -0.84; H 3.17 0.33 -0.67; C 2.14 -1.52 0.04; H 2.58 -1.69 1.03; C 1.14 -2.33 -0.57; H 0.73 -3.26 -0.15; C 0.85 -1.78 -1.83; H 0.15 -2.19 -2.56; C 1.63 -0.61 -2.00; H 1.65 0.03 -2.88; C 1.25 2.15 0.84; H 1.92 2.66 0.15; C 1.61 1.13 1.76; H 2.60 0.70 1.88; C 0.46 0.78 2.49; H 0.41 0.05 3.30; C -0.62 1.59 2.05; H -1.64 1.56 2.44; C -0.13 2.45 1.04; H -0.69 3.21 0.51; C -1.85 1.41 -1.57; H -1.55 2.42 -1.86; C -1.63 0.21 -2.35; H -1.11 0.17 -3.31; C -2.16 -0.86 -1.68; H -2.15 -1.90 -1.99; C -2.69 -0.39 -0.39; H -3.60 -0.83 0.03; C -2.54 1.07 -0.42; H -2.88 1.75 0.35; Si -0.97 -2.01 1.86; H -1.58 -3.28 1.34; H -1.92 -0.91 0.50; H 0.31 -2.44 2.52; H -1.87 -1.60 2.99"}], "lowest_complexes_found": [{"what": "the products' complex", "enthalpy_over_the_free_reactants_at_298_K_kJ_mol": {"ωB97M-V": 102.3, "PW6B95-D3(BJ)": 98.5, "PBE0-D3(BJ)": 88.9, "r²SCAN-D4": 98.0, "range": "13.4 kJ/mol, 14% of their mean size", "signs": "agree"}, "entropy_at_298_K_J_mol_K": -110.9, "parting": ["Y–C 2.95 Å, order 0.14; summed over that group's 5 donor atoms, 0.49", "H–Si 3.19 Å, order 0.00"], "forming": ["Y–Si 2.84 Å, order 0.80", "H–C 1.10 Å, order 0.91"], "charge_on_the_first_reactants_atoms_e": 0.31}]}], "rates": {"°C": [100, 200, 300, 400], "log10_rate_constant_cm3_per_molecule_and_s": {"ωB97M-V": [-32.2, -28.1, -25.4, -23.4], "PW6B95-D3(BJ)": [-29.7, -25.8, -23.4, -21.8], "PBE0-D3(BJ)": [-27.5, -24.3, -22.3, -20.8], "r²SCAN-D4": [-28.3, -24.3, -22.2, -20.8], "range": [4.7, 3.8, 3.2, 2.6]}, "ωB97M-V_log10_chance_per_collision": [-22.8, -18.7, -16.1, -14.2], "ωB97M-V_limited_at_300_°C_by": "a saddle", "ωB97M-V_tunnelling_factor_at_the_highest_saddle": [1.0, 1.0, 1.0, 1.0]}, "run_times": ["search over shapes, conformers and spins, with the learned potential OrbMol-v2, 2 runs (25 to 31 atoms): 157 to 227 s each on 16 vCPUs (AMD EPYC).", "ωB97X-D3(BJ) relaxations and vibrations, and single points in four functionals, in PySCF (31 atoms): 5,385 s on 16 vCPUs (AMD EPYC).", "search over shapes, conformers and spins, with the learned potential OrbMol-v2, 2 runs (5 to 11 atoms): 13 to 20 s each on 4 vCPUs (AMD EPYC, Intel Xeon).", "ωB97X-D3(BJ) relaxations and vibrations, and single points in four functionals, in PySCF, 2 runs (5 to 11 atoms): 24 to 154 s each on 4 vCPUs (AMD EPYC).", "ωB97X-D3(BJ) relaxations and vibrations, and single points in four functionals, in PySCF (25 atoms): 4,504 s on 8 vCPUs (AMD EPYC).", "search for a reaction's path, with the learned potential OrbMol-v2, 2 runs (36 atoms): 2,407 to 2,743 s each on 16 vCPUs (AMD EPYC).", "ωB97X-D3(BJ) saddle search and vibrations, and single points in four functionals, in PySCF (36 atoms): 6,346 s on 16 vCPUs (AMD EPYC).", "ωB97X-D3(BJ) relaxation of a complex, its vibrations, and single points in four functionals, in PySCF (36 atoms): 8,387 s on 16 vCPUs (AMD EPYC)."]}